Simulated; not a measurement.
{"material": "R-3m PdCoO₂(01-12) on Imma Zn₂SnO₄(100) [spinel (110)]", "family": "metals on semiconductors and insulators", "design": {"substrate": "Zn2SnO4", "film": "PdCoO2", "fit": 1}, "method": "One abrupt interface between two stoichiometric slabs in vacuum, at 0 K, with the film strained to the substrate. Indices are on the axes of each space group's standard setting. Each crystal was relaxed beforehand in r²SCAN+rVV10 in VASP. The learned potential PET-MAD ranked its faces and endings, and with D3 chose the arrangement, and but for magnetic metals and some other magnets set the film's thinning and inner displacements and each slab's far face, which DFT holds as they are. r²SCAN+rVV10 in our DFT code (PAW, 480 eV, dipole correction) relaxed up to 6 Å on each side of the interface, and the same atoms of each slab alone, for up to three pairs of endings. The values are those of the pair with the highest work of separation less the cost of its two cuts, which is the potential's less what the bare slabs gain in DFT. Band edges are those of the unstrained bulk crystals in HSE06, plus any spin–orbit shift from r²SCAN in VASP, lined up by the atoms' potentials in each slab's middle, and followed to the interface along any field there.", "check_against_measurements": {"summary": "The barriers were compared with published measurements on 249 pairs, whatever face was measured and with a pair's two barriers related by its measured gap, and were 0.45 eV off for electrons and 0.53 for holes (root mean square), with the largest misses on wide gaps. Their differences between two substrates under one metal beat predicting none, though for electrons only narrowly without the gaps of over 5 eV, but those between two metals on one substrate didn't: they were 0.44 eV off against 0.38, though 70% of those measured at 0.2 eV or more had the right sign. The works were compared with those of 62 pairs, mostly from liquid drops on ceramics or glass and then raised by 28% (the median by which the solid metals' calculated surface energies exceed their liquids' measured surface tensions), and were 0.76 J/m² too high on average, most of all on nitrides, SiC and diamond, and their differences were worse than predicting none (1.04 against 0.54 J/m²). The dipole is unchecked. Where two metals' barriers were calculated to differ by 0.65 eV or more, the measured difference was typically a third of that, so a ranking of metals is the calculation's, and may not hold in real contacts. The 25 electron barriers that were calculated at 0.6 eV or less, with 1.5 eV or more for holes, were 0.5 eV too low on average. About a fifth of the library was added after this comparison: most of its magnets, ordered alloys and semimetals, every crystal of over 24 atoms, and those with Pr, Nd or a noble gas. Eleven electron barriers with those metals, seven of them Cr's, were then 0.77 eV off, or 0.43 without Cr on BN, which was 2.2 eV too low. Three more were stopped unfinished.", "properties": {"electron barrier": {"bar": "missed, with an error in a change of substrate of 0.63 eV, against a bar of 0.40 and 1.31 for predicting no change", "least_change_taken_as_resolved": "0.65 eV"}, "hole barrier": {"bar": "missed, with an error in a change of substrate of 0.80 eV, against a bar of 0.40 and 1.71 for predicting no change", "least_change_taken_as_resolved": "0.8 eV"}}, "failed": {"a barrier's change between two metals on one substrate": "an error of 0.44 eV, against a bar of 0.40 and 0.38 for predicting no change", "work of separation": "an error in a change of 1.04 J/m², against a bar of 0.45 and 0.54 for predicting no change"}}, "warnings": ["Zn₂SnO₄ is a small ordered cell, which stands for a crystal whose mixed atoms are usually disordered. Its gap and band edges may differ from a random one's by a few tenths of an eV.", "Nothing tests how far the two crystals would react in time, or whether this interface could be grown. Other faces, endings or oxygen contents can give very different values."], "caution": "Some of these results are doubtful; see the notes after them.", "substrate": {"formula": "Zn2SnO4", "space_group": "Imma", "lattice_lengths_A": [5.984, 6.236, 8.66], "face": "(100)", "cells_in_the_ending": 1, "outer_planes_before_relaxing": "ZnO₂, Zn₂Sn₂O₄ at 1.5 Å, Zn₂O₄ at 3.0 Å (the cut goes through a plane of Zn₂O₄, and leaves it partly filled, with ZnO₂)", "on_the_relaxed_bare_face": "each element's outermost atom lies at a depth of 0.0 Å for O, 0.2 Å for Zn and 1.3 Å for Sn", "hse06_gap_eV": 2.82, "r2scan_rvv10_gap_without_spin_orbit_coupling_eV": 1.53, "spin_orbit_coupling_included": true, "bare_ionisation_energy_eV": 7.37, "bare_electron_affinity_eV": 4.56}, "film": {"formula": "PdCoO2", "space_group": "R-3m", "lattice_lengths_A": [2.817, 2.817, 17.74], "face": "(01-12)", "cells_in_the_ending": 1, "outer_planes_before_relaxing": "O, PdCo at 0.5 Å, O at 1.1 Å, O at 2.4 Å", "on_the_relaxed_bare_face": "each element's outermost atom lies at a depth of 0.0 Å for O, 0.5 Å for Co and 0.5 Å for Pd", "note": "The lattice lengths are the unstrained crystal's, and the bare levels the strained film's.", "bare_work_function_eV": 5.01}, "fit": "3 cells of PdCoO₂(01-12) on 1 of Zn₂SnO₄(100), with [01-1-1] along [010], in 54.0 Å² and 172 atoms; the film is strained by +2.5% and +1.7% in the plane and −1.6% along its normal", "values": {"electron_barrier_eV": 0.49, "hole_barrier_eV": 2.32, "work_of_separation_J_per_m2": 1.37, "shortest_distance_across_A": 1.86, "interface_dipole_eV": -0.04}, "standard_errors": {}, "definitions": {"electron_barrier_eV": "The substrate's conduction edge less the Fermi level.", "hole_barrier_eV": "The Fermi level less the substrate's valence edge.", "work_of_separation_J_per_m2": "The energy to part the interface into two relaxed slabs, with the film still strained.", "shortest_distance_across_A": "The shortest distance between an atom of the substrate and one of the film.", "interface_dipole_eV": "How far joining raises the film's levels against the substrate's, from where a common vacuum level puts them."}, "search": ["the learned potential PET-MAD, with D3's dispersion, relaxed 30 placings of 2 pairs of endings, and has a work of separation of 1.32 J/m² for this one", "Zn₂SnO₄ ends, before relaxing and in one cell of its face, in ZnO₂, Zn₂Sn₂O₄ at 1.5 Å, Zn₂O₄ at 3.0 Å (the cut goes through a plane of Zn₂O₄, and leaves it partly filled, with ZnO₂)", "PdCoO₂ ends, before relaxing and in one cell of its face, in O, PdCo at 0.5 Å, O at 1.1 Å, O at 2.4 Å", "Zn₂SnO₄'s indices are on its ordered cell's axes, and its (100) is the (110) face of its parent spinel"], "other_endings": ["in the same DFT with Zn₂SnO₄ ending in ZnSnO₂, Zn₂O₄ at 1.5 Å, Zn₂Sn₂O₄ at 3.0 Å (the cut goes through a plane of Zn₂Sn₂O₄, and leaves it partly filled, with ZnSnO₂), which ranks 0.19 J/m² behind: electron barrier 0.58 eV, hole barrier 2.23 eV, dipole −0.42 eV and work of separation 1.30 J/m², with a bare ionisation energy of 7.66 eV for Zn₂SnO₄ and Co–O nearest across (its joined cell's furthest atom, of O, moved 0.90 Å)"], "bonding": "shortest distance across 1.86 Å (Co–O, the film's atom first); contacts within 1.17 times their covalent radii and 0.7 Å of both atoms' shortest: Co–O 1.9 per nm² at 1.86 Å, Pd–O 1.9 per nm² at 2.31 Å, Pd–Zn 3.7 per nm² at 2.48–2.51 Å", "structure": {"cell_A": [[6.236, 0.0, 0.0], [0.0, 8.66, 0.0], [0.0, 0.0, 50.4]], "symbols": "Zn O O Zn Zn Sn Sn O O O O O O Zn Zn O O Zn Zn Sn Sn O O O O O O Zn Zn O O Zn Zn Sn Sn O O O O O O Zn Zn O O Zn Zn Sn Sn O O O O O O Zn Zn O O Zn Zn Sn Sn O O O O O O Zn Zn O O Zn Zn Sn Sn O O O O O O Zn Zn O O Zn Zn Sn Sn O O O O O O Zn Zn O O Zn Zn Sn Sn O O O O O O Zn O Co Pd O O Co Pd O O Co Pd O O Co Pd O O Co Pd O O Co Pd O O Co Pd O O Co Pd O O Co Pd O O Co Pd O O Co Pd O O Co Pd O O Co Pd O O Co Pd O O Co Pd O", "substrate_atoms": 112, "positions_from_the_learned_potential_A": [[4.68, 6.55, 7.78], [4.68, 8.45, 7.58], [1.56, 8.48, 7.62], [1.56, 5.75, 9.37], [4.68, 2.84, 9.45], [0.04, 0.07, 8.85], [3.08, 0.07, 8.85], [0.08, 2.07, 9.09], [6.12, 6.5, 9.0], [3.04, 2.07, 9.09], [3.23, 6.5, 9.0], [1.56, 8.6, 10.37], [4.68, 8.62, 10.33], [1.56, 2.14, 10.44], [4.68, 6.6, 10.6], [1.56, 4.32, 10.66], [4.68, 4.37, 10.66], [4.68, 1.17, 11.97], [1.56, 7.49, 12.0], [3.12, 4.32, 12.05], [6.23, 4.32, 12.05], [3.21, 6.37, 12.03], [3.02, 2.28, 12.03], [6.14, 6.37, 12.03], [0.1, 2.28, 12.03], [4.68, 4.34, 13.43], [1.56, 4.32, 13.43], [4.68, 6.49, 13.53], [1.56, 2.16, 13.53], [4.68, 8.65, 13.63], [1.56, 0.01, 13.63], [1.56, 5.55, 15.03], [4.68, 3.11, 15.03], [0.0, 0.0, 15.03], [3.12, 0.0, 15.03], [0.11, 2.04, 15.03], [6.13, 6.62, 15.03], [3.01, 2.04, 15.03], [3.22, 6.62, 15.03], [1.56, 0.01, 16.42], [4.68, 8.65, 16.42], [1.56, 2.16, 16.52], [4.68, 6.49, 16.52], [1.56, 4.32, 16.62], [4.68, 4.34, 16.62], [4.68, 1.22, 18.02], [1.56, 7.44, 18.02], [3.12, 4.33, 18.02], [0.0, 4.33, 18.02], [3.22, 6.37, 18.02], [3.01, 2.29, 18.02], [6.13, 6.37, 18.02], [0.11, 2.29, 18.02], [4.68, 4.34, 19.42], [1.56, 4.32, 19.42], [4.68, 6.49, 19.51], [1.56, 2.16, 19.51], [4.68, 8.65, 19.61], [1.56, 0.01, 19.61], [1.56, 5.55, 21.01], [4.68, 3.11, 21.01], [0.0, 0.0, 21.01], [3.12, 0.0, 21.01], [0.11, 2.04, 21.01], [6.13, 6.62, 21.01], [3.01, 2.04, 21.01], [3.22, 6.62, 21.01], [1.56, 0.01, 22.41], [4.68, 8.65, 22.41], [1.56, 2.16, 22.51], [4.68, 6.49, 22.51], [1.56, 4.32, 22.6], [4.68, 4.34, 22.6], [4.68, 1.22, 24.0], [1.56, 7.44, 24.0], [3.12, 4.33, 24.0], [0.0, 4.33, 24.0], [3.22, 6.37, 24.0], [3.01, 2.29, 24.0], [6.13, 6.37, 24.0], [0.11, 2.29, 24.0], [4.68, 4.34, 25.4], [1.56, 4.32, 25.4], [4.68, 6.49, 25.5], [1.56, 2.16, 25.5], [4.68, 8.65, 25.6], [1.56, 0.01, 25.6], [1.55, 5.54, 27.01], [4.68, 3.15, 26.99], [0.0, 8.65, 26.98], [3.12, 8.65, 26.98], [0.09, 2.03, 26.99], [6.12, 6.62, 27.0], [3.03, 2.04, 26.99], [3.23, 6.62, 27.02], [1.56, 0.03, 28.39], [4.68, 0.01, 28.38], [1.55, 2.29, 28.38], [4.69, 6.5, 28.6], [1.54, 4.32, 28.63], [4.7, 4.24, 28.67], [4.7, 1.5, 29.62], [1.57, 7.19, 29.66], [3.11, 4.37, 30.03], [0.01, 4.37, 30.17], [3.22, 6.39, 29.96], [2.98, 2.21, 29.98], [6.17, 6.36, 29.91], [0.16, 2.24, 29.98], [4.61, 4.16, 31.32], [1.64, 4.3, 31.44], [1.56, 1.54, 31.15], [0.76, 2.84, 42.82], [1.82, 1.4, 42.34], [5.09, 2.85, 42.3], [3.06, 2.85, 41.95], [1.5, 1.4, 40.54], [2.65, 2.85, 40.08], [5.77, 1.4, 40.04], [3.81, 1.4, 39.59], [2.2, 2.85, 38.25], [3.35, 1.4, 37.76], [0.23, 2.84, 37.76], [4.51, 2.85, 37.28], [2.91, 1.4, 35.93], [4.07, 2.85, 35.45], [0.95, 1.39, 35.48], [5.22, 1.39, 35.0], [3.67, 2.83, 33.61], [4.89, 1.39, 33.21], [1.67, 2.81, 33.3], [6.0, 2.78, 32.84], [0.76, 5.73, 42.82], [1.82, 4.29, 42.34], [5.09, 5.73, 42.3], [3.06, 5.73, 41.95], [1.5, 4.29, 40.54], [2.65, 5.73, 40.08], [5.77, 4.29, 40.04], [3.81, 4.29, 39.59], [2.2, 5.73, 38.25], [3.35, 4.29, 37.76], [0.23, 5.73, 37.76], [4.51, 5.74, 37.27], [2.92, 4.29, 35.93], [4.06, 5.73, 35.43], [0.94, 4.31, 35.5], [5.22, 4.3, 34.99], [3.66, 5.74, 33.56], [4.88, 4.28, 33.15], [1.64, 5.78, 33.19], [5.98, 5.77, 32.76], [0.76, 8.62, 42.82], [1.82, 7.17, 42.34], [5.09, 8.62, 42.3], [3.06, 8.62, 41.95], [1.5, 7.18, 40.54], [2.65, 8.62, 40.08], [5.77, 7.18, 40.04], [3.81, 7.18, 39.59], [2.2, 8.62, 38.25], [3.35, 7.18, 37.76], [0.23, 8.62, 37.76], [4.5, 8.62, 37.26], [2.9, 7.18, 35.91], [4.05, 8.61, 35.42], [0.95, 7.17, 35.43], [5.22, 7.18, 34.95], [3.64, 8.61, 33.52], [4.88, 7.17, 33.15], [1.65, 8.62, 33.09], [5.94, 8.64, 32.63]], "relaxed_positions_A": [[4.68, 6.55, 7.78], [4.68, 8.45, 7.58], [1.56, 8.48, 7.62], [1.56, 5.75, 9.37], [4.68, 2.84, 9.45], [0.04, 0.07, 8.85], [3.08, 0.07, 8.85], [0.08, 2.07, 9.09], [6.12, 6.5, 9.0], [3.04, 2.07, 9.09], [3.23, 6.5, 9.0], [1.56, 8.6, 10.37], [4.68, 8.62, 10.33], [1.56, 2.14, 10.44], [4.68, 6.6, 10.6], [1.56, 4.32, 10.66], [4.68, 4.37, 10.66], [4.68, 1.17, 11.97], [1.56, 7.49, 12.0], [3.12, 4.32, 12.05], [6.23, 4.32, 12.05], [3.21, 6.37, 12.03], [3.02, 2.28, 12.03], [6.14, 6.37, 12.03], [0.1, 2.28, 12.03], [4.68, 4.34, 13.43], [1.56, 4.32, 13.43], [4.68, 6.49, 13.53], [1.56, 2.16, 13.53], [4.68, 8.65, 13.63], [1.56, 0.01, 13.63], [1.56, 5.55, 15.03], [4.68, 3.11, 15.03], [0.0, 0.0, 15.03], [3.12, 0.0, 15.03], [0.11, 2.04, 15.03], [6.13, 6.62, 15.03], [3.01, 2.04, 15.03], [3.22, 6.62, 15.03], [1.56, 0.01, 16.42], [4.68, 8.65, 16.42], [1.56, 2.16, 16.52], [4.68, 6.49, 16.52], [1.56, 4.32, 16.62], [4.68, 4.34, 16.62], [4.68, 1.22, 18.02], [1.56, 7.44, 18.02], [3.12, 4.33, 18.02], [0.0, 4.33, 18.02], [3.22, 6.37, 18.02], [3.01, 2.29, 18.02], [6.13, 6.37, 18.02], [0.11, 2.29, 18.02], [4.68, 4.34, 19.42], [1.56, 4.32, 19.42], [4.68, 6.49, 19.51], [1.56, 2.16, 19.51], [4.68, 8.65, 19.61], [1.56, 0.01, 19.61], [1.56, 5.55, 21.01], [4.68, 3.11, 21.01], [0.0, 0.0, 21.01], [3.12, 0.0, 21.01], [0.11, 2.04, 21.01], [6.13, 6.62, 21.01], [3.01, 2.04, 21.01], [3.22, 6.62, 21.01], [1.56, 0.01, 22.41], [4.68, 8.65, 22.41], [1.56, 2.16, 22.51], [4.68, 6.49, 22.51], [1.56, 4.32, 22.6], [4.68, 4.34, 22.6], [4.68, 1.22, 24.0], [1.56, 7.44, 24.0], [3.12, 4.33, 24.0], [0.0, 4.33, 24.0], [3.22, 6.37, 24.0], [3.01, 2.29, 24.0], [6.13, 6.37, 24.0], [0.11, 2.29, 24.0], [4.68, 4.34, 25.4], [1.56, 4.32, 25.4], [4.68, 6.49, 25.5], [1.56, 2.16, 25.5], [4.68, 8.65, 25.6], [1.56, 0.01, 25.6], [1.55, 5.54, 27.03], [4.68, 3.16, 27.01], [0.0, 8.65, 26.98], [3.12, 8.65, 26.99], [0.08, 2.03, 26.97], [6.12, 6.62, 26.98], [3.03, 2.04, 26.98], [3.22, 6.62, 27.01], [1.56, 0.03, 28.38], [4.68, 0.01, 28.38], [1.55, 2.29, 28.38], [4.69, 6.5, 28.6], [1.54, 4.32, 28.63], [4.69, 4.25, 28.67], [4.69, 1.51, 29.62], [1.57, 7.23, 29.72], [3.1, 4.37, 30.04], [0.0, 4.38, 30.18], [3.22, 6.38, 29.96], [2.98, 2.22, 29.95], [6.18, 6.36, 29.9], [0.16, 2.25, 29.96], [4.6, 4.15, 31.32], [1.63, 4.29, 31.44], [1.55, 1.56, 31.15], [0.79, 2.83, 42.81], [1.85, 1.38, 42.33], [5.12, 2.83, 42.29], [3.09, 2.83, 41.94], [1.53, 1.38, 40.53], [2.68, 2.83, 40.07], [5.8, 1.38, 40.03], [3.84, 1.38, 39.57], [2.23, 2.83, 38.24], [3.38, 1.38, 37.75], [0.26, 2.82, 37.74], [4.53, 2.83, 37.28], [2.93, 1.38, 35.92], [4.09, 2.83, 35.45], [0.97, 1.36, 35.46], [5.24, 1.37, 34.99], [3.68, 2.81, 33.62], [4.89, 1.37, 33.2], [1.66, 2.77, 33.32], [6.0, 2.76, 32.82], [0.79, 5.71, 42.81], [1.85, 4.27, 42.33], [5.12, 5.71, 42.29], [3.09, 5.71, 41.94], [1.53, 4.27, 40.53], [2.68, 5.71, 40.07], [5.8, 4.27, 40.03], [3.84, 4.27, 39.57], [2.23, 5.71, 38.24], [3.38, 4.27, 37.75], [0.26, 5.71, 37.74], [4.53, 5.72, 37.26], [2.93, 4.27, 35.92], [4.08, 5.71, 35.42], [0.95, 4.29, 35.5], [5.24, 4.28, 35.0], [3.66, 5.72, 33.58], [4.89, 4.26, 33.15], [1.63, 5.78, 33.2], [5.97, 5.75, 32.73], [0.79, 8.6, 42.81], [1.85, 7.16, 42.33], [5.12, 8.6, 42.29], [3.09, 8.6, 41.94], [1.53, 7.16, 40.53], [2.68, 8.6, 40.07], [5.8, 7.16, 40.03], [3.84, 7.16, 39.57], [2.23, 8.6, 38.24], [3.38, 7.16, 37.75], [0.26, 8.6, 37.74], [4.53, 8.6, 37.25], [2.92, 7.16, 35.91], [4.07, 8.59, 35.41], [0.98, 7.15, 35.41], [5.24, 7.16, 34.94], [3.64, 8.59, 33.55], [4.87, 7.15, 33.14], [1.64, 8.6, 33.06], [5.92, 8.62, 32.61]], "largest_force_eV_per_A": 0.067}, "notes_on_the_results": {"known_limit": "Against measurements of liquid metals on crystals with a gap, this method's works of separation did worse than predicting no change. They are those of ideal, clean faces, and can be many times the measured ones, above all on diamond, SiC and nitrides. Our DFT code often warns that a k-mesh, which is shifted off Γ, lacks the crystal's symmetry. For 107 bulk crystals with that warning, the HSE06 gaps were within 0.1 eV of VASP's. Its effect on the slabs is untested. ", "warnings": ["Zn₂SnO₄'s bare levels, and so the dipole, are those of its partly filled plane, and may be far from a real surface's. So may the line-up, where the crystals hardly bond."]}, "run_times": ["structure search with the learned potential PET-MAD and D3 (172 atoms): 554 s on 16 vCPUs (AMD EPYC).", "r²SCAN+rVV10 potentials and edges of a bulk crystal in our DFT code (14 atoms): 10 s on 16 vCPUs (AMD EPYC).", "HSE06 band edges of a bulk crystal in our DFT code (14 atoms): 15 s on 16 vCPUs (AMD EPYC).", "r²SCAN+rVV10 relaxation of a slab in our DFT code, 5 runs (60 to 172 atoms): 65 to 910 s each on 16 vCPUs (AMD EPYC, Intel Xeon).", "r²SCAN+rVV10 single point of a slab in our DFT code, 2 runs (172 atoms): 327 to 424 s each on 60 vCPUs (Intel Xeon).", "r²SCAN+rVV10 single point of a slab in our DFT code, 3 runs (60 to 112 atoms): 138 to 480 s each on 16 vCPUs (Intel Xeon)."]}